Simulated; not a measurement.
{"reaction": "Cu(Me-amd) + CH3 → Cu(CH3NC(CH2)NCH3) + CH4", "what": "Abstraction in the gas: CH3 takes H from C.", "abbreviations": {"Me-amd": "N,N'-dimethylacetamidinate, C4H9N2"}, "about": "One reaction of two uncharged molecules in the gas. The first is a precursor for atomic layer or chemical vapour deposition, a fragment of one or the product of its earlier exchanges, and the other a co-reactant, etchant, by-product or radical that it may meet. Such reactions run where doses overlap, and are only analogues of those on a surface. The reaction was listed by rule, so the same pair may react faster in another way, and its molecules may never have been made. Each is taken as a monomer, though some, such as BH3 and many of Al's, dimerise. Formulas show which atoms are joined, and no multiple bonds.", "method": {"program": "PySCF 2.15.1, in Gaussian basis sets with density fitting. Elements beyond Kr have scalar-relativistic core potentials, and lighter ones no relativity.", "search": "The learned potential OrbMol-v2 searched each molecule's shapes, conformers and spins. It sought the path from random guesses with the bonds half made, and by drawing the free molecules together, and followed each saddle down on both sides. Isomers of one complex are taken to interconvert freely.", "structures": "The lowest few forms of each molecule and the lowest path's saddles were relaxed in ωB97X-D3(BJ), in def2-TZVP with def2-SVP on C and H. So were that path's intermediates, and the reactants' complex and the deepest one where the potential binds them by over 34 kJ/mol, in one whole spin. That functional also gave the harmonic vibrations (by finite differences), the dipoles, the Mayer bond orders and the Hirshfeld charges, whose free atoms are spherical, spin-restricted Hartree–Fock ones.", "energies": "Single points on those structures in def2-TZVPD, with no counterpoise correction. ωB97M-V is the main method, and each molecule has the spin that is lowest in it. Open shells are unrestricted, and so is a singlet saddle, pair's complex or molecule with a partly filled d shell, where ωB97X-D3(BJ) finds that lower. Those states were tested for stability only in that functional, from which the others start. The d⁰ molecules of Cr, Ru and Os were tested too, unless a doubt says otherwise, but are taken as open shells only where all four functionals prefer that by 8 kJ/mol or more, since exact exchange favours it. Other singlet molecules are restricted and untested. r²SCAN has no exact exchange, and usually puts barriers too low. Spin–orbit coupling is left out, but for the levels of free O, OH and halogen atoms, which are from separate first-order PBE0 runs in our DFT code.", "CCSD(T)": "On restricted Hartree–Fock orbitals with a frozen core, in def2-TZVPP, plus MP2's change on going to def2-QZVPP. It isn't extrapolated to a complete basis. Transition metals' outer s and p shells, and the d shells of Ga to Br and In to I, are correlated in these valence bases with no counterpoise correction, which overbinds their saddles and complexes (by up to 26 kJ/mol, or 39%, in a few tests in MP2).", "thermal_terms": "Ideal gases at 1 bar, of rigid rotors with unscaled harmonic vibrations, each in one conformer. The entropy of modes under about 100 cm⁻¹ is damped by Grimme's formula. All the methods share these terms.", "rates": "Transition-state theory from the free reactants over each saddle, with Eckart's tunnelling. That is in series with their meeting, as hard spheres 5 Å across, and with the products' parting, by detailed balance with such a meeting (or for a single product, with its falling apart at kT/h). They're forward rates, in the limit of high pressure, with any complex in a steady state. An error of 10 kJ/mol changes one eightfold at 300 °C. The shared entropies' error can be tenfold too, and isn't in the spread."}, "known_errors": ["Against measurements on small molecules, ωB97M-V missed three of our five marks. Its reaction enthalpies are off by 7 kJ/mol on average (8%) in 27 cases with no transition metal, which passed, and by 20 (24%) in 14 with one, which missed. Its 16 rates of abstraction are off threefold on average, which passed. Its 12 other rates are off twentyfold, and their changes between like cases by 106%, which missed. The worst are its only two of transition metals: Ti(NMe2)4 with NH3 is ten million times too slow, for no known reason, and Fe(CO)4 with H2, which changes spin, 20,000 times too fast. Its 20 activation energies are off by 7 kJ/mol (42%), which missed. In that order CCSD(T), which lacks that Ti case, is off by 6%, 16%, elevenfold, eightfold and 21%. Four more cases have no calculated rate. Nearly all the rates are of silanes and germanes, and none is of Mo, W, Ru, Rh or Ir, nor of an exchange between centres, a silylation, an addition to an oxo or a transfer of O.", "In 47 random cases with a rate, most of them small, a separate search from other random starts gave one over ten times higher in 1 (2%), by 300,000 times, and over ten times lower in 2.", "DFT refines only the potential's lowest saddle for a stage, unless that fails. "], "molecules": {"Cu(Me-amd)": {"spin": "singlet", "reacting_bonds": ["C–H 1.10 Å, order 0.94"], "charges_e": ["Cu +0.38", "C -0.11"], "dipole_D": 0.59, "symmetry_number": 1}, "CH3": {"spin": "doublet", "dipole_D": 0.0, "symmetry_number": 6}, "Cu(CH3NC(CH2)NCH3)": {"spin": "doublet", "charges_e": ["Cu +0.38"], "dipole_D": 0.67, "symmetry_number": 2}, "CH4": {"spin": "singlet", "reacting_bonds": ["C–H 1.10 Å, order 1.00"], "dipole_D": 0.0, "symmetry_number": 12}}, "reaction_enthalpy_at_298_K_kJ_mol": {"ωB97M-V": -34.1, "PW6B95-D3(BJ)": -40.9, "PBE0-D3(BJ)": -37.6, "r²SCAN-D4": -41.8, "CCSD(T)": -33.3, "range": "8.5 kJ/mol, 23% of their mean size", "signs": "agree"}, "of_which_zero_point_kJ_mol": 3.6, "reaction_entropy_at_298_K_J_mol_K": -14.4, "ωB97M-V_reaction_free_energy_at_1_bar_kJ_mol": {"100 °C": -28.9, "200 °C": -27.7, "300 °C": -26.4, "400 °C": -25.1}, "paths": [{"whole_spin": "doublet", "tries": 312, "path": "The lowest found. A lower one may exist.", "stages": [{"saddle_between": "the reactants' complex and the products' complex, by descents on the potential, whose saddle is like this one", "imaginary_mode_cm-1": "1726i", "enthalpy_over_the_free_reactants_at_298_K_kJ_mol": {"ωB97M-V": 42.9, "PW6B95-D3(BJ)": 32.5, "PBE0-D3(BJ)": 27.1, "r²SCAN-D4": 25.2, "range": "17.7 kJ/mol, 55% of their mean size", "signs": "agree"}, "of_which_zero_point_kJ_mol": -2.4, "entropy_at_298_K_J_mol_K": -133.8, "parting": ["C–H 1.30 Å, order 0.55"], "forming": ["C–H 1.39 Å, order 0.50"], "charge_on_the_first_reactants_atoms_e": -0.01, "spin_on_them": 0.47, "structure_Å": "Cu 0.00 0.00 0.00; C -1.58 -1.19 -2.70; H -2.57 -1.69 -2.60; H -0.83 -1.99 -2.81; H -1.60 -0.63 -3.65; N -1.24 -0.38 -1.56; C -2.01 0.63 -1.16; C -3.28 0.99 -1.84; H -4.20 0.30 -1.22; H -3.37 0.66 -2.89; H -3.61 2.03 -1.71; N -1.58 1.27 -0.07; C -2.31 2.37 0.50; H -3.35 2.11 0.79; H -1.80 2.70 1.42; H -2.37 3.25 -0.17; C -5.11 -0.46 -0.50; H -6.01 0.16 -0.44; H -4.60 -0.60 0.46; H -5.22 -1.38 -1.08"}], "lowest_complexes_found": [{"what": "the reactants' complex", "enthalpy_over_the_free_reactants_at_298_K_kJ_mol": {"signs": "agree"}, "entropy_at_298_K_J_mol_K": -146.3, "parting": ["C–H 1.10 Å, order 0.95"], "forming": ["C–H 6.07 Å, order 0.00"], "other_bonds_between_the_two": ["Cu–C 1.92 Å, order 1.02"], "charge_on_the_first_reactants_atoms_e": 0.32, "spin_on_them": 0.92}]}], "rates": {"°C": [100, 200, 300, 400], "log10_rate_constant_cm3_per_molecule_and_s": {"ωB97M-V": [-18.5, -17.5, -16.8, -16.2], "PW6B95-D3(BJ)": [-17.1, -16.4, -15.9, -15.4], "PBE0-D3(BJ)": [-16.4, -15.8, -15.4, -15.0], "r²SCAN-D4": [-16.2, -15.6, -15.2, -14.9], "range": [2.3, 1.9, 1.6, 1.3]}, "ωB97M-V_log10_chance_per_collision": [-9.3, -8.4, -7.7, -7.1], "ωB97M-V_limited_at_300_°C_by": "a saddle", "ωB97M-V_tunnelling_factor_at_the_highest_saddle": [9.4, 3.7, 2.4, 1.9]}, "run_times": ["search over shapes, conformers and spins, with the learned potential OrbMol-v2, 4 runs (4 to 16 atoms): 9 to 63 s each on 4 vCPUs (AMD EPYC, Intel Xeon).", "ωB97X-D3(BJ) relaxations and vibrations, and single points in four functionals, in PySCF, 2 runs (15 to 16 atoms): 1,085 to 1,630 s each on 8 vCPUs (AMD EPYC).", "ωB97X-D3(BJ) relaxations and vibrations, and single points in four functionals, in PySCF, 2 runs (4 to 5 atoms): 15 to 17 s each on 4 vCPUs (AMD EPYC).", "search for a reaction's path, with the learned potential OrbMol-v2, 2 runs (20 atoms): 555 to 1,004 s each on 16 vCPUs (AMD EPYC).", "ωB97X-D3(BJ) saddle search and vibrations, and single points in four functionals, in PySCF (20 atoms): 2,996 s on 8 vCPUs (Intel Xeon).", "ωB97X-D3(BJ) relaxation of a complex, its vibrations, and single points in four functionals, in PySCF (20 atoms): 4,297 s on 8 vCPUs (AMD EPYC).", "CCSD(T) in a triple-zeta basis, and MP2 in that and a quadruple-zeta one, in PySCF, 2 runs (15 to 16 atoms): 3,527 to 16,091 s each on 32 vCPUs (AMD EPYC, Intel Xeon).", "CCSD(T) in a triple-zeta basis, and MP2 in that and a quadruple-zeta one, in PySCF, 2 runs (4 to 5 atoms): 7 to 11 s each on 4 vCPUs (AMD EPYC)."]}